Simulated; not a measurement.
{"title": "S dissolved in CoSi₂, between its sites and at its vacancies", "series": ["Light impurities in CoSi₂, at Co vacancies", "Light impurities in CoSi₂, at Si vacancies", "Light impurities in CoSi₂, between the sites", "S in silicides, at vacancies", "S in silicides, between the sites"], "method": "Plane-wave PAW DFT in VASP 6.6.1, in a neutral periodic cell of the ideal crystal, of fixed size, with no spin–orbit coupling. The supercells have no spin, though PBEsol tested the guest's main structures for a moment. The learned potentials PET-OMat-S 1.0 and PET-MAD-S 1.6 proposed structures and shaped the optimiser's steps, and give none of the values. r²SCAN relaxed them with quicker settings: a coarse 2×2×2 k-mesh, a smearing of 0.2 eV, a cutoff of 400 eV, and softer PAW datasets, some with fewer semicore shells. Those also gave the guest's force constants, by central differences with the host held still. Its final energies are single points at 500 eV, with the recommended or harder datasets, on a 4×4×4 mesh in the coarse mesh's density (Harris's energy), extrapolated from a smearing of 0.1 eV to none. For those each structure was given any symmetry that it had within 0.1 Å, and stretched to those datasets' lattice, which was relaxed at 800 eV. r²SCAN+rVV10, PBEsol and RPBE gave single points at those structures on the coarse mesh, stretched to each one's own lattice (for r²SCAN+rVV10 only to first order, by the pressure), and take r²SCAN's correction for the mesh and its force constants. Each relaxed its own gases and elements.", "search": "Each potential relaxed the guest from starts all over the crystal and within 2.8 Å of each vacancy, and shook the lowest forms. Forms with a neighbour of another element in the vacancy, and the guest at that neighbour's site, were also sought. r²SCAN screened the unlike low ones by single points, and relaxed the likeliest. A lower form can be missed, and the guest meets no other defect or guest. Twenty random cases were searched again, harder and from another seed but with the same potentials. They gave no lower interstitial, and one trap that was 0.04 eV lower. ", "definitions": "A solution energy is that of putting one guest atom in the crystal, in the lowest form found, and is positive where that costs energy. It's static unless it has the zero-point energies, of the guest and the gas alone. At a vacancy the guest may take the empty site or lie beside it, and the removed atom joins its own pure element (hexagonal close-packed Co; diamond-cubic Si), so those energies are lower in a crystal that is poor in that element, and the sites are not for one equilibrium. A binding energy is that gained when an interstitial guest meets a vacancy that is already there. A solubility is the guests per host atom in equilibrium with 1 bar of each named gas, for an ideal gas and guests that don't meet. Above about −2 it only says how far the guest's activity must fall for the solution to be dilute, and any compound that the guest forms with the host would cap it. Values at a temperature count the guest's own harmonic vibrations and its equivalent places, but not the host's vibrations, expansion, melting or changes of phase, which can be worth a decade or two. A relaxation volume is the defect's swelling of the crystal at a fixed shape: the rise in the cell's pressure times its volume, over the bulk modulus for an even scaling of the perfect crystal. A free crystal's can differ much where the crystal is anisotropic or its atoms shift under pressure, and a small one even in sign. The strain energy is roughly what the even swelling would release, and hasn't been taken off.", "known_errors": "We found no sound measurement for this sort of guest and host, so these values are unchecked. In tests, a still finer mesh moved solution and binding energies by up to 0.07 eV (6%) in eight cases, harder datasets at 600 eV by up to 0.04 eV (1%) in six, and a self-consistent density moved five solution energies by up to 0.03 eV (1%). Seventeen metals' vacancies were within 3% of a second program's. The fine mesh's own correction can be 0.6 eV (20 to 60%), so the other methods, which borrow it, aren't wholly independent. The cell's size wasn't tested. Relaxation volumes come from the coarse mesh, and were up to 12% off for five interstitials, and probably about 20% for copper's vacancy, though one doubtful test gave 50%.", "host": {"name": "CoSi₂", "structure": "fluorite", "space_group": "Fm-3m (225)", "r²SCAN lattice constants, Å": [5.314, 5.314, 5.314], "r²SCAN bulk modulus, under a uniform stretch with no relaxation, GPa": 198, "supercell": "192 sites, about 15 Å or more from their images", "formation energy, eV per atom": {"r²SCAN": -0.42, "r²SCAN+rVV10": -0.43, "PBEsol": -0.58, "RPBE": -0.42}, "r²SCAN mean Bader charges, e": {"Co": -1.23, "Si": 0.62}}, "forms": {"as an interstitial": {"solution energy, eV": {"from S₂ gas": {"static": {"r²SCAN": 1.16, "r²SCAN+rVV10": 0.96, "PBEsol": 0.66, "RPBE": 1.29}, "with zero-point energies": {"r²SCAN": 1.19, "r²SCAN+rVV10": 0.99, "PBEsol": 0.69, "RPBE": 1.32}}, "from H₂S, leaving H₂": {"static": {"r²SCAN": 1.97, "r²SCAN+rVV10": 1.77, "PBEsol": 1.63, "RPBE": 2.06}, "with zero-point energies": {"r²SCAN": 1.89, "r²SCAN+rVV10": 1.69, "PBEsol": 1.55, "RPBE": 1.98}}}, "agreement": "r²SCAN, r²SCAN+rVV10, PBEsol and RPBE put the static solution energy from S₂ gas from 0.66 to 1.29 eV, a spread of 54% of r²SCAN's value.", "log₁₀ of the solubility in this form": {"under S₂": {"100 °C": {"r²SCAN": -20.5, "r²SCAN+rVV10": -17.8, "PBEsol": -13.8, "RPBE": -22.3}, "400 °C": {"r²SCAN": -13.3, "r²SCAN+rVV10": -11.8, "PBEsol": -9.6, "RPBE": -14.3}, "800 °C": {"r²SCAN": -10.0, "r²SCAN+rVV10": -9.0, "PBEsol": -7.6, "RPBE": -10.6}}, "under H₂S and H₂": {"100 °C": {"r²SCAN": -28.4, "r²SCAN+rVV10": -25.7, "PBEsol": -23.8, "RPBE": -29.6}, "400 °C": {"r²SCAN": -16.7, "r²SCAN+rVV10": -15.2, "PBEsol": -14.1, "RPBE": -17.4}, "800 °C": {"r²SCAN": -11.1, "r²SCAN+rVV10": -10.2, "PBEsol": -9.5, "RPBE": -11.6}}}, "r²SCAN's lowest form": {"form": "The guest is on a site of Co, 0.27 Å from its centre. An atom of Co (2.1 Å from the guest) lies off the sites, or shares one.", "guest's nearest atoms' distances, Å": {"Co": [2.1], "Si": [2.38, 2.38, 2.38, 2.38]}, "guest's Bader charge, e": -1.3, "guest's Bader volume, Å³": 18.0, "quanta of the guest's vibrations, meV": [28, 28, 49], "relaxation volume, Å³": 16.3, "strain energy of the fixed cell, eV": 0.07, "atoms around the guest (x y z from it, Å)": "Co -2.10 0.00 0.00; Si 1.21 1.45 1.45; Si 1.21 -1.45 -1.45; Si 1.21 1.45 -1.45; Si 1.21 -1.45 1.45; Si -1.75 1.56 -1.56; Si -1.75 -1.56 1.56; Si -1.75 1.56 1.56; Si -1.75 -1.56 -1.56"}}, "at the Co vacancy": {"lone vacancy's formation energy, eV": {"r²SCAN": 2.1, "r²SCAN+rVV10": 2.1, "PBEsol": 2.3, "RPBE": 2.07}, "solution energy, with the making of the vacancy, eV": {"from S₂ gas": {"static": {"r²SCAN": 1.4, "r²SCAN+rVV10": 1.21, "PBEsol": 1.26, "RPBE": 1.76}, "with zero-point energies": {"r²SCAN": 1.42, "r²SCAN+rVV10": 1.23, "PBEsol": 1.27, "RPBE": 1.78}}, "from H₂S, leaving H₂": {"static": {"r²SCAN": 2.22, "r²SCAN+rVV10": 2.03, "PBEsol": 2.22, "RPBE": 2.53}, "with zero-point energies": {"r²SCAN": 2.13, "r²SCAN+rVV10": 1.93, "PBEsol": 2.13, "RPBE": 2.44}}}, "binding energy, eV": {"static": {"r²SCAN": 1.85, "r²SCAN+rVV10": 1.85, "PBEsol": 1.7, "RPBE": 1.59}, "with zero-point energies": {"r²SCAN": 1.86, "r²SCAN+rVV10": 1.86, "PBEsol": 1.71, "RPBE": 1.61}}, "agreement": "r²SCAN, r²SCAN+rVV10, PBEsol and RPBE put the static binding energy from 1.59 to 1.85 eV, a spread of 14% of r²SCAN's value.", "log₁₀ of the vacancies per host atom that would trap half of the guests": {"100 °C": {"r²SCAN": -25.0, "r²SCAN+rVV10": -25.0, "PBEsol": -23.0, "RPBE": -21.6}, "400 °C": {"r²SCAN": -13.9, "r²SCAN+rVV10": -13.9, "PBEsol": -12.8, "RPBE": -12.0}, "800 °C": {"r²SCAN": -8.7, "r²SCAN+rVV10": -8.7, "PBEsol": -8.0, "RPBE": -7.5}}, "in r²SCAN": {"form": "The guest is on a site of Co, 0.0 Å from its centre.", "guest's nearest atoms' distances, Å": {"Si": [2.51, 2.51, 2.51, 2.51, 2.51, 2.51, 2.51, 2.51]}, "guest's Bader charge, e": -1.41, "guest's Bader volume, Å³": 18.9, "quanta of the guest's vibrations, meV": [26, 26, 26], "relaxation volume, Å³": 8.7, "strain energy of the fixed cell, eV": 0.02, "atoms around the guest (x y z from it, Å)": "Si 1.45 1.45 1.45; Si 1.45 -1.45 -1.45; Si -1.45 1.45 -1.45; Si 1.45 1.45 -1.45; Si -1.45 -1.45 1.45; Si 1.45 -1.45 1.45; Si -1.45 1.45 1.45; Si -1.45 -1.45 -1.45"}}, "at the Si vacancy": {"lone vacancy's formation energy, eV": {"r²SCAN": 2.34, "r²SCAN+rVV10": 2.45, "PBEsol": 2.59, "RPBE": 2.0}, "solution energy, with the making of the vacancy, eV": {"from S₂ gas": {"static": {"r²SCAN": 0.27, "r²SCAN+rVV10": 0.09, "PBEsol": 0.02, "RPBE": 0.58}, "with zero-point energies": {"r²SCAN": 0.3, "r²SCAN+rVV10": 0.13, "PBEsol": 0.06, "RPBE": 0.61}}, "from H₂S, leaving H₂": {"static": {"r²SCAN": 1.08, "r²SCAN+rVV10": 0.91, "PBEsol": 0.98, "RPBE": 1.35}, "with zero-point energies": {"r²SCAN": 1.01, "r²SCAN+rVV10": 0.83, "PBEsol": 0.91, "RPBE": 1.28}}}, "binding energy, eV": {"static": {"r²SCAN": 3.23, "r²SCAN+rVV10": 3.31, "PBEsol": 3.23, "RPBE": 2.71}, "with zero-point energies": {"r²SCAN": 3.22, "r²SCAN+rVV10": 3.3, "PBEsol": 3.23, "RPBE": 2.7}}, "agreement": "r²SCAN, r²SCAN+rVV10, PBEsol and RPBE put the static binding energy from 2.71 to 3.31 eV, a spread of 19% of r²SCAN's value.", "log₁₀ of the vacancies per host atom that would trap half of the guests": {"100 °C": {"r²SCAN": -43.1, "r²SCAN+rVV10": -44.2, "PBEsol": -43.1, "RPBE": -36.1}, "400 °C": {"r²SCAN": -23.6, "r²SCAN+rVV10": -24.2, "PBEsol": -23.7, "RPBE": -19.8}, "800 °C": {"r²SCAN": -14.6, "r²SCAN+rVV10": -15.0, "PBEsol": -14.7, "RPBE": -12.2}}, "in r²SCAN": {"form": "The guest is on a site of Si, 0.0 Å from its centre.", "guest's nearest atoms' distances, Å": {"Co": [2.2, 2.2, 2.2, 2.2], "Si": [2.75, 2.75, 2.75, 2.75, 2.75, 2.75]}, "guest's Bader charge, e": -0.61, "guest's Bader volume, Å³": 15.1, "quanta of the guest's vibrations, meV": [40, 40, 40], "relaxation volume, Å³": 0.3, "strain energy of the fixed cell, eV": 0.0, "atoms around the guest (x y z from it, Å)": "Co -1.27 -1.27 -1.27; Co -1.27 1.27 1.27; Co 1.27 -1.27 1.27; Co 1.27 1.27 -1.27; Si 2.75 0.00 0.00; Si 0.00 2.75 0.00; Si 0.00 0.00 -2.75; Si 0.00 0.00 2.75; Si 0.00 -2.75 0.00; Si -2.75 0.00 0.00"}}}, "run_times": ["a perfect crystal, relaxed in r²SCAN in VASP, 4 runs (2 to 3 atoms): 62 to 189 s each on 32 vCPUs (AMD EPYC, Intel Xeon).", "a perfect crystal, relaxed in PBEsol in VASP, 3 runs (2 to 3 atoms): 34 to 140 s each on 32 vCPUs (AMD EPYC).", "a perfect crystal, relaxed in RPBE in VASP, 3 runs (2 to 3 atoms): 33 to 172 s each on 32 vCPUs (AMD EPYC, Intel Xeon).", "a perfect crystal, relaxed in r²SCAN+rVV10 in VASP, 3 runs (2 to 3 atoms): 77 to 237 s each on 32 vCPUs (AMD EPYC, Intel Xeon).", "a reference gas, relaxed in r²SCAN in VASP, with its vibrations, 3 runs (2 to 3 atoms): 197 to 384 s each on 16 vCPUs (AMD EPYC).", "a reference gas, relaxed in PBEsol in VASP, with its vibrations, 3 runs (2 to 3 atoms): 159 to 232 s each on 16 vCPUs (AMD EPYC).", "a reference gas, relaxed in RPBE in VASP, with its vibrations, 3 runs (2 to 3 atoms): 90 to 222 s each on 16 vCPUs (AMD EPYC, Intel Xeon).", "a reference gas, relaxed in r²SCAN+rVV10 in VASP, with its vibrations, 3 runs (2 to 3 atoms): 550 to 1,131 s each on 16 vCPUs (AMD EPYC, Intel Xeon).", "single points in r²SCAN and r²SCAN+rVV10 in VASP, with Bader charges by critic2, and r²SCAN's levels on the fine mesh, 12 runs (191 to 193 atoms): 5,334 to 11,126 s each on 32 vCPUs (AMD EPYC, Intel Xeon).", "a PBEsol single point in VASP, on the coarse mesh, 12 runs (191 to 193 atoms): 1,576 to 3,819 s each on 16 vCPUs (AMD EPYC, Intel Xeon).", "a RPBE single point in VASP, on the coarse mesh, 12 runs (191 to 193 atoms): 1,668 to 3,711 s each on 16 vCPUs (AMD EPYC, Intel Xeon).", "a search for forms and paths with the learned potential PET-OMat-S 1.0, which only proposes structures (193 atoms): 2,415 s on 8 vCPUs (AMD EPYC).", "a search with a learned potential, with no result as it ran out of memory, 2 runs: 69 to 148 s each on 8 vCPUs (AMD EPYC).", "a search for forms and paths with the learned potential PET-MAD-S 1.6, which only proposes structures (193 atoms): 3,881 s on 32 vCPUs (AMD EPYC).", "the choice of the next runs, with any further paths from the learned potential PET-OMat-S 1.0, 10 runs: 5 to 540 s each on 4 vCPUs (AMD EPYC, Intel Xeon).", "a r²SCAN single point in VASP, to screen a proposed structure, 75 runs (191 to 193 atoms): 1,517 to 6,011 s each on 16 vCPUs (AMD EPYC, Intel Xeon).", "a r²SCAN relaxation in VASP, with the guest's force constants, 4 runs (192 to 193 atoms): 5,672 to 8,617 s each on 32 vCPUs (AMD EPYC).", "a r²SCAN search for a saddle in VASP, with the guest's force constants and a descent to its ends, 8 runs (193 atoms): 10,786 to 45,237 s each on 32 vCPUs (AMD EPYC, Intel Xeon).", "a search for a saddle in VASP, with no result as it passed its time limit: 69,004 s on 32 vCPUs (AMD EPYC).", "the choice of the next runs, with any further paths from the learned potential PET-OMat-S 1.0, 5 runs: 6 to 49 s each on 16 vCPUs (AMD EPYC 9755, Intel Xeon 6975P-C).", "PBEsol single points in VASP, with and without spin, 4 runs (192 to 193 atoms): 4,753 to 5,368 s each on 16 vCPUs (AMD EPYC, Intel Xeon).", "a search with a learned potential, with no result as it ran out of memory, 2 runs: 82 to 89 s each on 4 vCPUs (AMD EPYC).", "a search for single sites' forms with the learned potential PET-MAD-S 1.6, which only proposes structures, 2 runs (191 atoms): 384 to 643 s each on 16 vCPUs (Intel Xeon).", "a search for single sites' forms with the learned potential PET-OMat-S 1.0, which only proposes structures, 2 runs (191 atoms): 267 to 574 s each on 4 vCPUs (AMD EPYC).", "a r²SCAN relaxation in VASP, 2 runs (191 atoms): 3,401 to 6,177 s each on 32 vCPUs (AMD EPYC).", "a search for the guest's forms at a vacancy with the learned potential PET-OMat-S 1.0, which only proposes structures, 4 runs (192 atoms): 173 to 277 s each on 8 vCPUs (AMD EPYC, Intel Xeon).", "a search for the guest's forms at a vacancy with the learned potential PET-MAD-S 1.6, which only proposes structures (192 atoms): 367 s on 32 vCPUs (AMD EPYC).", "a search for the guest's forms at a vacancy with the learned potential PET-MAD-S 1.6, which only proposes structures (192 atoms): 335 s on 8 vCPUs (AMD EPYC)."]}